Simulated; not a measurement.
{"material": "P-3m1 GeSb₄Te₇(0001) on R-3c InF₃(01-12)", "family": "junctions of semiconductors and insulators", "design": {"substrate": "InF3", "film": "GeSb4Te7", "fit": 1}, "method": "Our DFT code. r²SCAN+rVV10 with PAW at 480 eV and a dipole correction, on two stoichiometric slabs that meet at one interface, in vacuum. A metal's slab is about 12 Å thick, and another's about 18 to 22 Å, or less in the densest crystals. The learned potential PET-MAD, with D3, thins the strained film, relaxes each slab's far face, and searches the placings of a few stored endings. It moves a magnetic metal, and some other magnets, only as a whole, and those thin as a usual metal does. For up to three pairs of endings, DFT then relaxes up to 6 Å on each side of the interface, with the rest of the film rigid, and the same atoms of each slab alone. The values are those of the pair with the highest work of separation less the cost of its two cuts, which is the potential's less what the bare slabs gain in DFT. Band edges are the unstrained bulk crystals' in HSE06, plus spin–orbit shifts from r²SCAN in VASP where an element is as heavy as Cu (in a magnet, only with Se, Br, Te or I). They are lined up by the atoms' potentials in each slab's middle, and followed to the interface along any field there. Where a metal's carriers enter r²SCAN's own bands, they are read just behind the relaxed atoms. The crystals were relaxed once beforehand in VASP's r²SCAN+rVV10, and PET-MAD ranked their faces.", "check_against_measurements": {"summary": "The valence offsets were compared with published measurements on 103 pairs, whatever face was measured, and the conduction offsets on 40, many of them derived from measured gaps. They were 0.91 and 0.93 eV off (root mean square). Half of the valence offsets were within 0.38 eV, but 19 missed by over 1 eV, and the worst by 3.9 eV. Sorted afterwards, those with a face that is said to be made neutral by a partly filled plane, or with a warning of a field, did no better than predicting no change, and those with a gap of over 6 eV were about 1.2 eV off. The work and the dipole are unchecked. About a fifth of the library was added after this comparison: most of its magnets, ordered alloys and semimetals, every crystal of over 24 atoms, and those with Pr, Nd or a noble gas.", "properties": {"valence offset": {"bar": "missed, with a mean error in a change of 0.92 eV, against a bar of 0.35 and 1.76 for predicting no change", "least_change_taken_as_resolved": "0.95 eV"}, "conduction offset": {"bar": "missed, with a mean error in a change of 0.70 eV, against a bar of 0.35 and 1.42 for predicting no change", "least_change_taken_as_resolved": "0.95 eV"}}}, "known_limit": "Our DFT code often warns that a k-mesh, which is shifted off Γ, lacks the crystal's symmetry. For 107 bulk crystals with that warning, the HSE06 gaps were within 0.1 eV of VASP's. Its effect on the slabs is untested.", "no_result": "The band edges of bulk GeSb₄Te₇ couldn't be calculated, so no DFT was run on the interface. The electrons did not reach self-consistency.", "run_times": ["r²SCAN+rVV10 potentials and edges of a bulk crystal in our DFT code, 2 runs (8 to 12 atoms): 10 to 17 s each on 16 vCPUs (AMD EPYC).", "HSE06 band edges of a bulk crystal in our DFT code, 2 runs (8 to 12 atoms): 8 to 36 s each on 16 vCPUs (AMD EPYC, Intel Xeon).", "structure search with the learned potential PET-MAD and D3 (244 atoms): 925 s on 16 vCPUs (AMD EPYC)."]}